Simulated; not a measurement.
{"series": "Pairs of F on a site of O with a defect on a site of O in polar orthorhombic HfO2, at the charge -1", "what_changes": "the partner", "about": "These values are gathered from the members' own records, and the series may have further members that aren't given here. A pair of members is compared in the methods that have both. The methods disagree on it if two put it in opposite orders, each by more than any stated margin, and it's otherwise too close to tell if one is within that margin. Signs are counted likewise. A percentage is null where the mean size is within the margin. Agreement between methods doesn't show that they're right.", "quantities": [{"quantity": "the relaxation volume with the Fermi level tied to the valence band's edge, in Å³", "methods_and_checks": ["Plane-wave PAW DFT, from supercells' stresses, with each method on its own lattice. Against measurements, and as a share of their mean size, HSE06 missed the volumes of 12 dopants in Si, Ge, GaAs and diamond by 20% on average, the pressure shifts of 16 levels in Si, Ge, GaAs and InP by 19%, and the traceless dipoles of 6 defects in Si and diamond by 26%, with every clear sign right. Most of those levels' shifts are largely the band's own. No other host was checked, and so no oxide or nitride."], "members": [{"member": "C on a site of O", "HSE06": 7.3, "DD-r²SCAN": 7.4, "r²SCAN": 7.3}, {"member": "a vacancy of O", "HSE06": 1.1, "DD-r²SCAN": 1.1, "r²SCAN": 0.9}], "agreement": {"margin": 0.7, "all methods": {"on_each_member's_sign": {"agree": 2, "disagree": 0}, "on_each_pair's_order": {"agree": 1, "disagree": 0}}, "DD-r²SCAN against HSE06": {"on_each_member's_sign": {"agree": 2, "disagree": 0}, "on_each_pair's_order": {"agree": 1, "disagree": 0}, "mean_difference": 0.05, "mean_absolute_difference_as_percent_of_the_mean_size": 1.2, "mean_absolute_difference_in_changes_between_members_as_percent_of_their_mean_size": 1.6}, "r²SCAN against HSE06": {"on_each_member's_sign": {"agree": 2, "disagree": 0}, "on_each_pair's_order": {"agree": 1, "disagree": 0}, "mean_difference": -0.1, "mean_absolute_difference_as_percent_of_the_mean_size": 2.4, "mean_absolute_difference_in_changes_between_members_as_percent_of_their_mean_size": 3.2}}}]}